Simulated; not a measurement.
{"formula": "Na2MnGe2S6", "space_group": "Cc", "property": "Bader charges", "method": {"name": "r²SCAN, with Bader's analysis of the density", "program": "our DFT code", "known_error": "In our tests on over 100 crystals, our DFT code's and VASP's mean charges of an element differed by 0.01 e in the median, and by about 0.3 e at most, in perchlorates, where our DFT code's match a calculation with all the electrons."}, "notes": ["Sites are numbered by element in the order of the structure's list, and are given only where an element's atoms differ by 0.05 e or more.", "A Bader charge is not an oxidation state: in a salt it's usually smaller, and in an alloy it also counts how the atoms share the space.", "Our own script averages the atoms' charges, and gives any maximum of the density on a bond between two like atoms of a non-metal or metalloid to those atoms.", "The remaining notes are on the crystal's structure and ground state.", "r²SCAN can choose the wrong magnetic order, or give one to a crystal that really has none."], "caution": "The crystal's structure or ground state is in some doubt; see the notes after the results.", "values": {"mean_charges_e": {"Na": 0.88, "Mn": 1.22, "Ge": 1.43, "S": -0.97}, "charges_of_unlike_sites_e": {"S1": -1.01, "S2": -0.87, "S3": -1.03, "S4": -1.05, "S5": -0.98, "S6": -0.91}, "mean_basin_volumes_Å3": {"Na": 10.6, "Mn": 13.9, "Ge": 12.6, "S": 33.4}}, "structure": {"cell": {"a": 7.301, "b": 12.51, "c": 11.58, "beta": 99.36}, "sites": [["Na", "4a", 0, 0.0064, 0], ["Na", "4a", 0.1147, 0.3005, 0.6343], ["Mn", "4a", 0.1729, 0.2476, 0.2906], ["Ge", "4a", 0.0462, 0.3594, 0.0129], ["Ge", "4a", 0.3691, 0.0229, 0.764], ["S", "4a", 0.1089, 0.059, 0.2761], ["S", "4a", 0.1269, 0.4319, 0.8497], ["S", "4a", 0.3033, 0.3364, 0.1356], ["S", "4a", 0.3675, 0.2813, 0.4766], ["S", "4a", 0.3684, 0.1898, 0.8134], ["S", "4a", 0.3942, 0.0022, 0.0733]], "relaxed_in": "r²SCAN", "starting_structure": "a guess, made by putting other elements into another crystal's structure, and relaxing or resizing it with learned potentials"}, "ground_state": {"method": "r²SCAN", "program": "our DFT code", "energy_above_hull_meV_per_atom": 1, "magnetic_order": "antiferromagnetic"}, "notes_on_the_results": {"notes": ["The remaining notes are on the crystal's structure and ground state.", "Without a U, the gap in r²SCAN of a compound with moments on an open d shell can be several times too narrow."]}, "run_times": {"this_property": ["Our DFT code, r²SCAN single point with Bader charges (44 atoms, 48 k-points, spin-polarised): 3.4 min on 16 vCPUs (Intel Xeon)."]}}